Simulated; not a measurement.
{"material": "Fm-3m NdSe(100) on P2₁/m V₂O₅(001)", "family": "metals on semiconductors and insulators", "design": {"substrate": "V2O5", "film": "NdSe", "fit": 1}, "method": "One abrupt interface between two stoichiometric slabs in vacuum, at 0 K, with the film strained to the substrate. Indices are on the axes of each space group's standard setting. Each crystal was relaxed beforehand in r²SCAN+rVV10 in VASP. The learned potential PET-MAD ranked its faces and endings, and with D3 chose the arrangement, and but for magnetic metals and some other magnets set the film's thinning and inner displacements and each slab's far face, which DFT holds as they are. r²SCAN+rVV10 in our DFT code (PAW, 480 eV, dipole correction) relaxed up to 6 Å on each side of the interface, and the same atoms of each slab alone, for up to three pairs of endings. The values are those of the pair with the highest work of separation less the cost of its two cuts, which is the potential's less what the bare slabs gain in DFT. Band edges are those of the unstrained bulk crystals in HSE06, plus any spin–orbit shift from r²SCAN in VASP, lined up by the atoms' potentials in each slab's middle, and followed to the interface along any field there.", "check_against_measurements": {"summary": "The barriers were compared with published measurements on 249 pairs, whatever face was measured and with a pair's two barriers related by its measured gap, and were 0.45 eV off for electrons and 0.53 for holes (root mean square), with the largest misses on wide gaps. Their differences between two substrates under one metal beat predicting none, though for electrons only narrowly without the gaps of over 5 eV, but those between two metals on one substrate didn't: they were 0.44 eV off against 0.38, though 70% of those measured at 0.2 eV or more had the right sign. The works were compared with those of 62 pairs, mostly from liquid drops on ceramics or glass and then raised by 28% (the median by which the solid metals' calculated surface energies exceed their liquids' measured surface tensions), and were 0.76 J/m² too high on average, most of all on nitrides, SiC and diamond, and their differences were worse than predicting none (1.04 against 0.54 J/m²). The dipole is unchecked. Where two metals' barriers were calculated to differ by 0.65 eV or more, the measured difference was typically a third of that, so a ranking of metals is the calculation's, and may not hold in real contacts. The 25 electron barriers that were calculated at 0.6 eV or less, with 1.5 eV or more for holes, were 0.5 eV too low on average. About a fifth of the library was added after this comparison: most of its magnets, ordered alloys and semimetals, every crystal of over 24 atoms, and those with Pr, Nd or a noble gas. Eleven electron barriers with those metals, seven of them Cr's, were then 0.77 eV off, or 0.43 without Cr on BN, which was 2.2 eV too low. Three more were stopped unfinished.", "properties": {"electron barrier": {"bar": "missed, with an error in a change of substrate of 0.63 eV, against a bar of 0.40 and 1.31 for predicting no change", "least_change_taken_as_resolved": "0.65 eV"}, "hole barrier": {"bar": "missed, with an error in a change of substrate of 0.80 eV, against a bar of 0.40 and 1.71 for predicting no change", "least_change_taken_as_resolved": "0.8 eV"}}, "failed": {"a barrier's change between two metals on one substrate": "an error of 0.44 eV, against a bar of 0.40 and 0.38 for predicting no change", "work of separation": "an error in a change of 1.04 J/m², against a bar of 0.45 and 0.54 for predicting no change"}}, "warnings": ["The 4f electrons of Nd are held in the core, as for a trivalent atom, by pslibrary's PAW files with an added f projector that was set by agreement with VASP.", "Nothing tests how far the two crystals would react in time, or whether this interface could be grown. Other faces, endings or oxygen contents can give very different values."], "caution": "Some of these results are doubtful; see the notes after them.", "substrate": {"formula": "V2O5", "space_group": "P2_1/m", "lattice_lengths_A": [6.248, 3.549, 6.996], "face": "(001)", "cells_in_the_ending": 1, "outer_planes_before_relaxing": "O, VO at 1.5 Å, O₂ at 2.2 Å, V at 2.8 Å", "on_the_relaxed_bare_face": "each element's outermost atom lies at a depth of 0.0 Å for O and 1.5 Å for V", "hse06_gap_eV": 2.83, "r2scan_rvv10_gap_without_spin_orbit_coupling_eV": 1.75, "spin_orbit_coupling_included": false, "bare_ionisation_energy_eV": 9.77, "bare_electron_affinity_eV": 6.94}, "film": {"formula": "NdSe", "space_group": "Fm-3m", "lattice_lengths_A": [5.956, 5.956, 5.956], "face": "(100)", "cells_in_the_ending": 1, "outer_planes_before_relaxing": "NdSe, NdSe at 3.0 Å", "on_the_relaxed_bare_face": "each element's outermost atom lies at a depth of 0.0 Å for Se and 0.4 Å for Nd", "note": "The lattice lengths are the unstrained crystal's, and the bare levels the strained film's.", "bare_work_function_eV": 2.51}, "fit": "6 cells of NdSe(100) on 5 of V₂O₅(001), with [03-1] along [120], in 110.9 Å² and 258 atoms; the film is strained by +3.8% and +0.4% in the plane and −0.3% along its normal", "values": {"electron_barrier_eV": 0.28, "hole_barrier_eV": 2.55, "work_of_separation_J_per_m2": 2.7, "shortest_distance_across_A": 2.24, "interface_dipole_eV": -4.72}, "standard_errors": {"electron_barrier_eV": 0.2, "hole_barrier_eV": 0.2, "interface_dipole_eV": 0.2}, "definitions": {"electron_barrier_eV": "The substrate's conduction edge less the Fermi level.", "hole_barrier_eV": "The Fermi level less the substrate's valence edge.", "work_of_separation_J_per_m2": "The energy to part the interface into two relaxed slabs, with the film still strained.", "shortest_distance_across_A": "The shortest distance between an atom of the substrate and one of the film.", "interface_dipole_eV": "How far joining raises the film's levels against the substrate's, from where a common vacuum level puts them.", "standard_errors": "Rough allowances for tied endings, a field in a slab, charge in r²SCAN's bands or a semimetal's gap on the k-mesh. They aren't statistical, and leave out the method's own error."}, "search": ["the learned potential PET-MAD, with D3's dispersion, relaxed 32 placings, and has a work of separation of 2.85 J/m² for this one", "V₂O₅ ends, before relaxing and in one cell of its face, in O, VO at 1.5 Å, O₂ at 2.2 Å, V at 2.8 Å", "NdSe ends, before relaxing and in one cell of its face, in NdSe, NdSe at 3.0 Å", "the potential has no spin, and was given La in place of Nd"], "other_endings": [], "bonding": "shortest distance across 2.24 Å (Nd–O, the film's atom first); contacts within 1.17 times their covalent radii and 0.7 Å of both atoms' shortest: Nd–O 18.9 per nm² at 2.24–2.67 Å, Nd–V 0.9 per nm² at 3.02 Å", "structure": {"cell_A": [[-7.098, 6.248, 0.0], [-10.647, -6.248, 0.0], [0.0, 0.0, 46.08]], "symbols": "O O V O O V O O V O O V O O O O V O O V O O V O O V O O O O V O O V O O V O O V O O O O V O O V O O V O O V O O O O V O O V O O V O O V O O O O V O O V O O V O O V O O O O V O O V O O V O O V O O O O V O O V O O V O O V O O O O V O O V O O V O O V O O O O V O O V O O V O O V O O O O V O O V O O V O O V O O O O V O O V O O V O O V O O O O V O O V O O V O O V O O O O V O O V O O V O O V O O O O V O O V O O V O O V O O Nd Se Nd Se Nd Se Nd Se Nd Se Nd Se Nd Se Nd Se Nd Se Nd Se Nd Se Nd Se Nd Se Nd Se Nd Se Nd Se Nd Se Nd Se Nd Se Nd Se Nd Se Nd Se Nd Se Nd Se", "substrate_atoms": 210, "positions_from_the_learned_potential_A": [[-11.53, 1.88, 6.94], [-4.44, -0.36, 8.32], [-11.53, 1.48, 8.45], [-13.31, 1.51, 9.06], [-11.54, 3.38, 9.19], [-4.44, -1.34, 9.74], [-6.21, -1.04, 10.21], [-11.54, 0.82, 10.69], [-13.31, 1.13, 11.13], [-6.21, -3.58, 11.66], [-4.44, -1.72, 11.83], [-6.21, -1.68, 12.44], [-13.31, 0.15, 12.56], [-11.53, 1.95, 13.93], [-6.21, -2.1, 13.94], [-4.44, -0.3, 15.32], [-11.53, 1.55, 15.46], [-13.31, 1.56, 16.06], [-11.53, 3.43, 16.21], [-4.44, -1.27, 16.75], [-6.21, -0.96, 17.22], [-11.53, 0.85, 17.66], [-13.31, 1.16, 18.13], [-6.21, -3.54, 18.66], [-4.44, -1.67, 18.82], [-6.21, -1.67, 19.42], [-13.31, 0.19, 19.56], [-11.53, 1.99, 20.93], [-6.21, -2.06, 20.94], [-4.4, -0.24, 22.37], [-11.52, 1.68, 22.45], [-13.32, 1.53, 23.05], [-11.57, 3.46, 23.2], [-4.43, -1.24, 23.71], [-6.23, -0.88, 24.23], [-11.53, 0.73, 24.59], [-13.28, 1.2, 25.01], [-6.14, -3.51, 25.52], [-4.49, -1.6, 25.72], [-6.2, -1.65, 26.31], [-13.13, 0.24, 26.55], [-6.2, -2.45, 27.79], [-7.98, 1.88, 6.94], [-0.89, -0.36, 8.32], [-7.98, 1.48, 8.45], [-9.76, 1.51, 9.06], [-7.99, 3.38, 9.19], [-7.99, 4.91, 9.74], [-2.66, -1.04, 10.21], [-7.99, 0.82, 10.69], [-9.76, 1.13, 11.13], [-9.76, 2.66, 11.66], [-7.99, 4.53, 11.83], [-9.76, 4.57, 12.44], [-9.76, 0.15, 12.56], [-7.99, 1.95, 13.93], [-9.76, 4.15, 13.94], [-0.89, -0.3, 15.32], [-7.99, 1.55, 15.46], [-9.76, 1.56, 16.06], [-7.99, 3.43, 16.21], [-7.99, 4.97, 16.75], [-2.66, -0.96, 17.22], [-7.99, 0.85, 17.66], [-9.76, 1.16, 18.13], [-9.76, 2.71, 18.66], [-7.99, 4.58, 18.82], [-9.76, 4.58, 19.42], [-9.76, 0.19, 19.56], [-7.99, 1.99, 20.93], [-9.76, 4.18, 20.94], [-0.88, -0.28, 22.24], [-8.0, 1.69, 22.46], [-9.76, 1.6, 23.1], [-7.99, 3.47, 23.23], [-7.99, 5.07, 23.61], [-2.62, -1.03, 24.31], [-8.01, 0.96, 24.88], [-9.78, 1.03, 25.11], [-9.95, 2.61, 25.88], [-8.04, 4.44, 26.2], [-9.88, 4.41, 26.24], [-9.8, 0.17, 26.75], [-10.0, 4.19, 27.98], [-4.43, 1.88, 6.94], [-15.09, -0.36, 8.32], [-4.43, 1.48, 8.45], [-6.21, 1.51, 9.06], [-4.44, 3.38, 9.19], [-15.09, -1.34, 9.74], [-6.21, 5.21, 10.21], [-4.44, 0.82, 10.69], [-6.21, 1.13, 11.13], [-6.21, 2.66, 11.66], [-15.09, -1.72, 11.83], [-6.21, 4.57, 12.44], [-6.21, 0.15, 12.56], [-4.44, 1.95, 13.93], [-6.21, 4.15, 13.94], [-15.08, -0.3, 15.32], [-4.44, 1.55, 15.46], [-6.21, 1.56, 16.06], [-4.44, 3.43, 16.21], [-15.08, -1.27, 16.75], [-6.21, 5.29, 17.22], [-4.44, 0.85, 17.66], [-6.21, 1.16, 18.13], [-6.21, 2.71, 18.66], [-15.08, -1.67, 18.82], [-6.21, 4.58, 19.42], [-6.21, 0.19, 19.56], [-4.44, 1.99, 20.93], [-6.21, 4.18, 20.94], [-15.07, -0.28, 22.49], [-4.42, 1.66, 22.45], [-6.22, 1.58, 23.12], [-4.45, 3.43, 23.28], [-15.06, -1.28, 23.83], [-6.27, 5.21, 24.35], [-4.39, 0.88, 24.79], [-6.22, 1.04, 25.0], [-6.11, 2.65, 25.86], [-15.06, -1.53, 25.83], [-6.25, 4.39, 26.17], [-6.15, 0.17, 26.77], [-5.91, 4.35, 27.94], [-11.53, -4.37, 6.94], [-11.54, -0.36, 8.32], [-11.53, -4.76, 8.45], [-2.66, 1.51, 9.06], [-11.54, -2.87, 9.19], [-11.54, -1.34, 9.74], [-13.31, -1.04, 10.21], [-11.54, -5.43, 10.69], [-2.67, 1.13, 11.13], [-13.31, -3.58, 11.66], [-11.54, -1.72, 11.83], [-13.31, -1.68, 12.44], [-2.66, 0.15, 12.56], [-11.53, -4.3, 13.93], [-13.31, -2.1, 13.94], [-11.53, -0.3, 15.32], [-11.53, -4.69, 15.46], [-2.66, 1.56, 16.06], [-11.53, -2.82, 16.21], [-11.53, -1.27, 16.75], [-13.31, -0.96, 17.22], [-11.53, -5.4, 17.66], [-2.66, 1.16, 18.13], [-13.31, -3.54, 18.66], [-11.53, -1.67, 18.82], [-13.31, -1.67, 19.42], [-2.66, 0.19, 19.56], [-11.53, -4.26, 20.93], [-13.31, -2.06, 20.94], [-11.51, -0.29, 22.18], [-11.54, -4.54, 22.46], [-2.65, 1.6, 23.08], [-11.46, -2.78, 23.22], [-11.5, -1.16, 23.56], [-13.19, -1.12, 24.34], [-0.91, 0.79, 24.66], [-2.65, 1.1, 25.14], [-13.29, -3.56, 25.79], [-11.45, -1.86, 26.62], [-13.21, -1.8, 26.25], [-2.62, 0.19, 26.7], [-13.66, -1.84, 27.98], [-7.98, -4.37, 6.94], [-7.99, -0.36, 8.32], [-15.08, 1.48, 8.45], [-9.76, -4.74, 9.06], [-7.99, -2.87, 9.19], [-7.99, -1.34, 9.74], [-9.76, -1.04, 10.21], [-15.09, 0.82, 10.69], [-9.76, -5.11, 11.13], [-9.76, -3.58, 11.66], [-7.99, -1.72, 11.83], [-9.76, -1.68, 12.44], [-16.86, 0.15, 12.56], [-7.99, -4.3, 13.93], [-9.76, -2.1, 13.94], [-7.99, -0.3, 15.32], [-15.08, 1.55, 15.46], [-9.76, -4.69, 16.06], [-7.99, -2.82, 16.21], [-7.99, -1.27, 16.75], [-9.76, -0.96, 17.22], [-15.08, 0.85, 17.66], [-9.76, -5.09, 18.13], [-9.76, -3.54, 18.66], [-7.99, -1.67, 18.82], [-9.76, -1.67, 19.42], [-16.86, 0.19, 19.56], [-7.99, -4.26, 20.93], [-9.76, -2.06, 20.94], [-8.05, -0.24, 22.43], [-7.99, -4.61, 22.44], [-9.75, -4.72, 23.1], [-7.99, -2.81, 23.21], [-8.02, -1.27, 23.75], [-9.82, -1.0, 24.37], [-15.09, 0.87, 24.92], [-9.79, -5.06, 25.05], [-9.77, -3.51, 25.64], [-7.92, -1.61, 25.76], [-9.63, -1.8, 26.43], [-17.08, 0.25, 26.69], [-9.25, -2.33, 28.0], [-7.7, 3.7, 38.84], [-15.69, -0.98, 39.14], [-15.69, -0.99, 35.98], [-7.7, 3.7, 35.94], [-7.7, 3.66, 32.69], [-15.65, -1.03, 32.88], [-15.03, 0.11, 27.82], [-7.76, 2.95, 29.9], [-4.75, -1.5, 38.84], [-2.08, 0.06, 39.14], [-2.08, 0.06, 35.98], [-4.75, -1.51, 35.94], [-4.76, -1.44, 32.78], [-2.03, -0.01, 32.95], [-1.06, -0.5, 28.37], [-5.22, -0.7, 30.15], [-8.89, -0.46, 38.84], [-6.22, 1.1, 39.14], [-6.22, 1.1, 35.98], [-8.89, -0.47, 35.94], [-8.9, -0.39, 32.94], [-6.23, 1.16, 33.06], [-5.32, 1.9, 28.13], [-9.39, -0.32, 30.19], [-13.03, 0.58, 38.84], [-10.36, 2.14, 39.14], [-10.36, 2.14, 35.98], [-13.03, 0.58, 35.94], [-13.02, 0.6, 32.81], [-10.4, 2.2, 32.96], [-10.28, 1.91, 28.27], [-12.84, 0.99, 29.89], [-10.07, -4.63, 38.84], [-7.41, -3.07, 39.14], [-7.41, -3.07, 35.98], [-10.07, -4.63, 35.94], [-10.07, -4.66, 32.86], [-7.43, -3.03, 32.88], [-7.48, -2.55, 29.64], [-9.83, -4.7, 29.95], [-3.56, 2.66, 38.84], [-11.55, -2.02, 39.14], [-11.55, -2.03, 35.98], [-3.56, 2.66, 35.94], [-3.54, 2.59, 32.71], [-11.58, -2.05, 32.9], [-11.58, -2.11, 29.04], [-2.89, 2.04, 29.96]], "relaxed_positions_A": [[-11.53, 1.88, 6.94], [-4.44, -0.36, 8.32], [-11.53, 1.48, 8.45], [-13.31, 1.51, 9.06], [-11.54, 3.38, 9.19], [-4.44, -1.34, 9.74], [-6.21, -1.04, 10.21], [-11.54, 0.82, 10.69], [-13.31, 1.13, 11.13], [-6.21, -3.58, 11.66], [-4.44, -1.72, 11.83], [-6.21, -1.68, 12.44], [-13.31, 0.15, 12.56], [-11.53, 1.95, 13.93], [-6.21, -2.1, 13.94], [-4.44, -0.3, 15.32], [-11.53, 1.55, 15.46], [-13.31, 1.56, 16.06], [-11.53, 3.43, 16.21], [-4.44, -1.27, 16.75], [-6.21, -0.96, 17.22], [-11.53, 0.85, 17.66], [-13.31, 1.16, 18.13], [-6.21, -3.54, 18.66], [-4.44, -1.67, 18.82], [-6.21, -1.67, 19.42], [-13.31, 0.19, 19.56], [-11.53, 1.99, 20.93], [-6.21, -2.06, 20.94], [-4.4, -0.24, 22.38], [-11.52, 1.7, 22.46], [-13.32, 1.52, 23.05], [-11.57, 3.47, 23.19], [-4.42, -1.22, 23.73], [-6.23, -0.89, 24.27], [-11.55, 0.74, 24.63], [-13.3, 1.19, 25.03], [-6.15, -3.53, 25.55], [-4.49, -1.6, 25.75], [-6.2, -1.63, 26.33], [-13.18, 0.22, 26.56], [-6.23, -2.41, 27.8], [-7.98, 1.88, 6.94], [-0.89, -0.36, 8.32], [-7.98, 1.48, 8.45], [-9.76, 1.51, 9.06], [-7.99, 3.38, 9.19], [-7.99, 4.91, 9.74], [-2.66, -1.04, 10.21], [-7.99, 0.82, 10.69], [-9.76, 1.13, 11.13], [-9.76, 2.66, 11.66], [-7.99, 4.53, 11.83], [-9.76, 4.57, 12.44], [-9.76, 0.15, 12.56], [-7.99, 1.95, 13.93], [-9.76, 4.15, 13.94], [-0.89, -0.3, 15.32], [-7.99, 1.55, 15.46], [-9.76, 1.56, 16.06], [-7.99, 3.43, 16.21], [-7.99, 4.97, 16.75], [-2.66, -0.96, 17.22], [-7.99, 0.85, 17.66], [-9.76, 1.16, 18.13], [-9.76, 2.71, 18.66], [-7.99, 4.58, 18.82], [-9.76, 4.58, 19.42], [-9.76, 0.19, 19.56], [-7.99, 1.99, 20.93], [-9.76, 4.18, 20.94], [-0.89, -0.27, 22.26], [-7.98, 1.71, 22.46], [-9.76, 1.6, 23.15], [-7.98, 3.48, 23.18], [-7.99, 5.07, 23.62], [-2.61, -1.08, 24.34], [-7.99, 1.04, 24.91], [-9.78, 1.03, 25.08], [-9.97, 2.59, 25.93], [-8.02, 4.38, 26.24], [-9.88, 4.39, 26.28], [-9.77, 0.15, 26.74], [-10.0, 4.2, 28.0], [-4.43, 1.88, 6.94], [-15.09, -0.36, 8.32], [-4.43, 1.48, 8.45], [-6.21, 1.51, 9.06], [-4.44, 3.38, 9.19], [-15.09, -1.34, 9.74], [-6.21, 5.21, 10.21], [-4.44, 0.82, 10.69], [-6.21, 1.13, 11.13], [-6.21, 2.66, 11.66], [-15.09, -1.72, 11.83], [-6.21, 4.57, 12.44], [-6.21, 0.15, 12.56], [-4.44, 1.95, 13.93], [-6.21, 4.15, 13.94], [-15.08, -0.3, 15.32], [-4.44, 1.55, 15.46], [-6.21, 1.56, 16.06], [-4.44, 3.43, 16.21], [-15.08, -1.27, 16.75], [-6.21, 5.29, 17.22], [-4.44, 0.85, 17.66], [-6.21, 1.16, 18.13], [-6.21, 2.71, 18.66], [-15.08, -1.67, 18.82], [-6.21, 4.58, 19.42], [-6.21, 0.19, 19.56], [-4.44, 1.99, 20.93], [-6.21, 4.18, 20.94], [-15.08, -0.28, 22.48], [-4.42, 1.68, 22.46], [-6.21, 1.58, 23.14], [-4.45, 3.44, 23.26], [-15.06, -1.28, 23.84], [-6.27, 5.19, 24.37], [-4.37, 0.83, 24.77], [-6.21, 1.05, 25.03], [-6.05, 2.64, 25.9], [-15.06, -1.52, 25.85], [-6.23, 4.4, 26.22], [-6.15, 0.19, 26.79], [-5.88, 4.34, 28.0], [-11.53, -4.37, 6.94], [-11.54, -0.36, 8.32], [-11.53, -4.76, 8.45], [-2.66, 1.51, 9.06], [-11.54, -2.87, 9.19], [-11.54, -1.34, 9.74], [-13.31, -1.04, 10.21], [-11.54, -5.43, 10.69], [-2.67, 1.13, 11.13], [-13.31, -3.58, 11.66], [-11.54, -1.72, 11.83], [-13.31, -1.68, 12.44], [-2.66, 0.15, 12.56], [-11.53, -4.3, 13.93], [-13.31, -2.1, 13.94], [-11.53, -0.3, 15.32], [-11.53, -4.69, 15.46], [-2.66, 1.56, 16.06], [-11.53, -2.82, 16.21], [-11.53, -1.27, 16.75], [-13.31, -0.96, 17.22], [-11.53, -5.4, 17.66], [-2.66, 1.16, 18.13], [-13.31, -3.54, 18.66], [-11.53, -1.67, 18.82], [-13.31, -1.67, 19.42], [-2.66, 0.19, 19.56], [-11.53, -4.26, 20.93], [-13.31, -2.06, 20.94], [-11.49, -0.28, 22.19], [-11.55, -4.53, 22.46], [-2.65, 1.61, 23.09], [-11.46, -2.77, 23.18], [-11.5, -1.15, 23.57], [-13.19, -1.12, 24.34], [-0.9, 0.78, 24.67], [-2.65, 1.11, 25.16], [-13.29, -3.56, 25.78], [-11.46, -1.87, 26.67], [-13.21, -1.76, 26.28], [-2.58, 0.18, 26.7], [-13.66, -1.88, 28.01], [-7.98, -4.37, 6.94], [-7.99, -0.36, 8.32], [-15.08, 1.48, 8.45], [-9.76, -4.74, 9.06], [-7.99, -2.87, 9.19], [-7.99, -1.34, 9.74], [-9.76, -1.04, 10.21], [-15.09, 0.82, 10.69], [-9.76, -5.11, 11.13], [-9.76, -3.58, 11.66], [-7.99, -1.72, 11.83], [-9.76, -1.68, 12.44], [-16.86, 0.15, 12.56], [-7.99, -4.3, 13.93], [-9.76, -2.1, 13.94], [-7.99, -0.3, 15.32], [-15.08, 1.55, 15.46], [-9.76, -4.69, 16.06], [-7.99, -2.82, 16.21], [-7.99, -1.27, 16.75], [-9.76, -0.96, 17.22], [-15.08, 0.85, 17.66], [-9.76, -5.09, 18.13], [-9.76, -3.54, 18.66], [-7.99, -1.67, 18.82], [-9.76, -1.67, 19.42], [-16.86, 0.19, 19.56], [-7.99, -4.26, 20.93], [-9.76, -2.06, 20.94], [-8.05, -0.22, 22.47], [-7.99, -4.62, 22.44], [-9.75, -4.72, 23.11], [-7.99, -2.81, 23.2], [-8.01, -1.28, 23.77], [-9.81, -1.0, 24.41], [-15.1, 0.85, 24.88], [-9.79, -5.07, 25.06], [-9.77, -3.52, 25.64], [-7.92, -1.6, 25.79], [-9.64, -1.78, 26.45], [-17.05, 0.22, 26.71], [-9.25, -2.34, 28.0], [-7.71, 3.7, 38.63], [-15.7, -0.98, 38.93], [-15.7, -0.98, 35.77], [-7.71, 3.7, 35.73], [-7.71, 3.64, 32.61], [-15.65, -1.04, 32.72], [-15.04, -0.0, 27.91], [-7.82, 2.97, 29.83], [-4.75, -1.5, 38.63], [-2.09, 0.06, 38.93], [-2.09, 0.06, 35.77], [-4.75, -1.51, 35.73], [-4.77, -1.43, 32.67], [-2.05, -0.02, 32.81], [-1.02, -0.49, 28.32], [-5.3, -0.71, 30.08], [-8.9, -0.46, 38.63], [-6.23, 1.1, 38.93], [-6.23, 1.1, 35.77], [-8.89, -0.46, 35.73], [-8.91, -0.36, 32.84], [-6.23, 1.16, 32.89], [-5.42, 1.91, 28.2], [-9.44, -0.35, 30.11], [-13.04, 0.58, 38.63], [-10.37, 2.14, 38.93], [-10.37, 2.14, 35.77], [-13.03, 0.58, 35.73], [-13.01, 0.6, 32.7], [-10.41, 2.21, 32.81], [-10.28, 1.87, 28.26], [-12.85, 1.02, 29.81], [-10.08, -4.63, 38.63], [-7.42, -3.07, 38.93], [-7.42, -3.07, 35.77], [-10.08, -4.63, 35.73], [-10.08, -4.7, 32.76], [-7.44, -3.03, 32.74], [-7.52, -2.56, 29.63], [-9.84, -4.72, 29.88], [-3.57, 2.66, 38.63], [-11.56, -2.02, 38.93], [-11.56, -2.03, 35.77], [-3.57, 2.66, 35.73], [-3.52, 2.57, 32.61], [-11.58, -2.06, 32.74], [-11.57, -2.19, 29.03], [-2.9, 1.97, 29.86]], "largest_force_eV_per_A": 0.079}, "notes_on_the_results": {"known_limit": "Against measurements of liquid metals on crystals with a gap, this method's works of separation did worse than predicting no change. They are those of ideal, clean faces, and can be many times the measured ones, above all on diamond, SiC and nitrides. ", "warnings": ["The Fermi level has reached r²SCAN's own conduction band, whose carriers hold it back, so the barriers are less sure. The edges are read just behind the relaxed atoms.", "The joined cell has rearranged, moving an atom of Nd in NdSe by 2.2 Å, and another search could end elsewhere.", "The crystals have begun to react or mix, and the values include that. These atoms have lost at least half of their shortest bonds to their own crystal, and are bonded to the other: 1 Nd of NdSe (from Se to O)."]}, "run_times": ["structure search with the learned potential PET-MAD and D3 (258 atoms): 700 s on 16 vCPUs (AMD EPYC).", "r²SCAN+rVV10 potentials and edges of a bulk crystal in our DFT code (14 atoms): 6 s on 16 vCPUs (AMD EPYC).", "HSE06 band edges of a bulk crystal in our DFT code (14 atoms): 11 s on 16 vCPUs (AMD EPYC).", "r²SCAN+rVV10 relaxation of a slab in our DFT code, 3 runs (48 to 258 atoms): 82 to 1,392 s each on 16 vCPUs (Intel Xeon).", "r²SCAN+rVV10 single point of a slab in our DFT code, 2 runs (210 to 258 atoms): 78 to 620 s each on 60 vCPUs (AMD EPYC, Intel Xeon).", "r²SCAN+rVV10 single point of a slab in our DFT code (48 atoms): 145 s on 16 vCPUs (Intel Xeon)."]}